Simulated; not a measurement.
{"formula": "Ca2InSi", "space_group": "P2_1/m", "property": "orbital make-up of the electronic states", "method": {"name": "r²SCAN, with Löwdin's projections of the states", "program": "our DFT code", "known_error": "In our tests on 61 crystals, our DFT code and VASP agreed within 0.05 eV on a centre and 1 point on a share nine times in ten, but another choice of orbitals often changes a share by 10 to 60% of itself, and typically moves a centre by 0.1 eV, or by 0.3 for an early metal's d and 0.7 for a metal's p."}, "notes": ["Our DFT code projects the states on free atoms' orbitals, made orthogonal by Löwdin's method, and our own script averages over energy, so counts and shares are approximate.", "A shell's centre is the mean energy of the middle 80% of its filled states, over all its element's atoms, and its marks are the means around their 10% and 90% points. Its count includes its share of the bonds, so a formally empty shell has one too.", "Energies are from the Fermi level, and states are counted down to −17 eV. A shell may have gaps between its marks, so its centre is a mean and needn't be a level. Weight in a distant band can pull a mark far out, and the centre too.", "Densities of states are of both spins, and are converged to about 5%, except beside narrow peaks and in dips. Those at the Fermi level are averaged over about 0.1 eV, so beside a steep edge they take in its tail.", "The rest of the states lies in shells that aren't named, such as most elements' outer s, or in no orbital, as between the atoms. Most metals' empty p shells aren't projected on, so their neighbours' counts and shares take in part of that weight.", "The empty d shell of Ca is projected on for the shares, and not for the counts.", "The d shell of Ca is wide enough to take in part of the neighbours' states, so its weight at the Fermi level can be too high.", "These states are calculated without spin–orbit coupling, which would split In 5p."], "structure": {"cell": {"a": 6.112, "b": 4.271, "c": 8.841, "beta": 107.46}, "sites": [["Ca", "2e", 0.1915, 0.25, 0.4199], ["Ca", "2e", 0.7254, 0.25, 0.9387], ["In", "2e", 0.6302, 0.25, 0.2859], ["Si", "2e", 0.1477, 0.25, 0.7871]], "relaxed_in": "r²SCAN", "starting_structure": "a guess, made by putting other elements into a known structure and scaling its cell"}, "values": {"filled_shells": {"In 5s": {"electrons_per_atom": 1.4, "centre_eV": -5.3, "lower_mark_eV": -8.3, "upper_mark_eV": -1.8}, "In 5p": {"electrons_per_atom": 2.9, "centre_eV": -1.69, "lower_mark_eV": -5.9, "upper_mark_eV": -0.2}, "Si 3p": {"electrons_per_atom": 3.7, "centre_eV": -1.88, "lower_mark_eV": -4.5, "upper_mark_eV": -0.7}}, "states_at_the_fermi_level_per_eV_per_atom": 0.38, "mean_states_per_eV_per_atom_in_ranges_from_the_fermi_level": {"−1.5 to 0 eV": 0.65, "−0.3 to 0 eV": 0.6, "0 to 0.3 eV": 0.28, "0 to 1.5 eV": 0.44}, "shares_at_the_fermi_level_percent": {"Ca 3d": 41, "In 5p": 36, "Si 3p": 17, "In 5s": 1, "the rest": 5}, "states_at_the_fermi_level_per_eV_per_atom_of_its_element": {"Ca 3d": 0.31, "In 5s": 0.016, "In 5p": 0.55, "Si 3p": 0.26}}, "ground_state": {"method": "r²SCAN", "program": "our DFT code", "energy_above_hull_meV_per_atom": 54, "magnetic_order": "none"}, "notes_on_the_results": {"notes": ["Within 1.5 eV of the Fermi level the density of states, per eV and atom and averaged over about 0.1 eV, is highest (0.93) at −1.20 eV. It stays above half of that from −2.23 to −0.73 eV, which reaches beyond those 1.5 eV. Within 1.5 eV of the Fermi level it is lowest (0.21) at −0.60 eV.", "The remaining notes are on the crystal's structure and ground state.", "Another structure of this formula, one built by analogy with a form of Ca₂GaSi, in space group Amm2, lies 11 meV per atom below the crystal."]}, "run_times": {"this_property": ["Our DFT code, r²SCAN single point with density of states, 2 runs (8 atoms, 240 k-points, 1,320-point k-mesh for the density of states): 27 to 29 s each on 16 vCPUs (AMD EPYC).", "Of these, the runs added for the analysis of the shells (methods run: r²SCAN) used 7.7 vCPU-minutes.", "Of these, the runs added for the analysis of the Fermi level (methods run: r²SCAN) used 7.2 vCPU-minutes.", "A calculation may also rest on runs that weren't added for it."]}}